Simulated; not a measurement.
{"material": "amorphous La₄₉Si₄₅Ti₆ oxide", "family": "silicate, aluminate and oxynitride glasses", "design": {"Al": 0, "Mg": 0, "Sr": 0, "La": 49, "Y": 0, "Sc": 0, "Ta": 0, "Ti": 6, "nitrogen": 0}, "nominal_atomic_percent": {"La": 17.79, "Si": 16.33, "Ti": 2.18, "O": 63.7}, "method": "One small cell of this glass, which a learned potential quenched from the melt. r²SCAN in the DFT code relaxed the atoms without spin, in a cell whose volume the potential had set, and HSE06 was run on the result. A gap lies between a cell's highest filled and lowest empty levels at Γ, so tail and defect states count. The formation energy is from the elements' crystals and O₂ and N₂ molecules, with no correction. The quench is many orders of magnitude faster than any real melt's, and the glass has no hydrogen or pores, so a deposited film may be denser or lighter. This composition may crystallise or unmix when it is really melted.", "check_against_measurements": "None of these values has been checked against measurements.", "atoms_in_the_cell": {"La": 14, "O": 51, "Si": 13, "Ti": 2}, "shows_crystalline_order": false, "formation_energy_ev_per_atom": -3.37, "r2scan_gap_ev": 4.051, "hse06_gap_ev": 5.404, "relaxation": {"converged": true, "steps": 8, "energy_change_ev": -0.129, "largest_force_left_ev_per_angstrom": 0.023}, "structure_from_the_learned_potential": {"cubic_cell_side_angstrom": 10.553, "positions_angstrom": {"La": [[10.399, 3.042, 10.285], [5.051, 7.967, 5.097], [7.732, 1.165, 4.21], [3.521, 7.064, 8.863], [2.834, 8.503, 1.992], [9.426, 9.153, 1.57], [8.073, 0.053, 8.52], [4.25, 0.484, 8.905], [1.291, 10.342, 5.805], [7.638, 5.561, 1.653], [10.188, 7.229, 7.776], [4.506, 2.476, 2.019], [6.308, 3.557, 8.056], [3.441, 3.829, 5.56]], "O": [[3.841, 2.659, 7.752], [6.51, 6.912, 9.657], [10.068, 8.366, 5.721], [5.97, 10.155, 4.891], [3.253, 0.433, 1.654], [7.475, 5.665, 7.583], [6.403, 1.824, 9.814], [4.823, 1.933, 4.816], [5.642, 4.524, 5.95], [1.161, 5.82, 5.697], [8.655, 0.855, 0.232], [9.756, 1.793, 3.484], [5.198, 4.851, 1.446], [10.499, 3.61, 6.421], [3.544, 6.325, 6.052], [1.262, 6.515, 9.489], [4.567, 8.038, 0.39], [4.186, 4.817, 8.963], [2.347, 8.218, 4.569], [7.245, 8.185, 1.162], [3.44, 4.291, 3.214], [10.467, 5.138, 0.755], [1.02, 0.694, 0.069], [0.954, 10.174, 2.483], [3.674, 2.463, 10.316], [0.775, 7.671, 1.242], [7.937, 3.198, 6.027], [7.11, 6.983, 4.917], [8.086, 3.445, 0.537], [6.034, 1.031, 7.127], [10.303, 9.342, 9.232], [7.285, 4.447, 3.601], [9.138, 7.09, 2.882], [8.519, 9.504, 3.719], [3.787, 10.408, 6.381], [1.682, 1.902, 4.671], [4.258, 6.858, 3.012], [1.332, 2.304, 2.061], [6.17, 9.62, 9.635], [2.526, 9.309, 9.73], [8.054, 8.241, 7.933], [2.621, 5.891, 1.171], [1.491, 0.436, 8.022], [8.911, 2.611, 8.381], [1.818, 7.964, 7.122], [0.413, 4.109, 3.869], [9.403, 1.014, 6.364], [1.668, 3.694, 9.082], [5.482, 7.62, 7.419], [9.221, 5.683, 5.383], [6.707, 1.621, 1.962]], "Si": [[6.119, 8.276, 0.013], [5.089, 0.651, 5.798], [0.632, 2.493, 3.591], [10.532, 4.787, 5.275], [1.174, 10.134, 9.345], [9.258, 2.581, 6.788], [1.074, 6.231, 0.535], [1.664, 0.749, 1.594], [2.17, 7.128, 5.762], [6.883, 7.11, 8.049], [7.447, 1.932, 0.529], [3.913, 5.494, 2.2], [3.25, 3.476, 9.094]], "Ti": [[8.79, 7.818, 4.478], [7.281, 5.01, 5.277]]}}, "structure_relaxed_by_dft": {"cubic_cell_side_angstrom": 10.553, "positions_angstrom": {"La": [[10.42, 3.008, 10.309], [5.051, 7.956, 5.097], [7.716, 1.258, 4.227], [3.518, 7.033, 8.863], [2.808, 8.484, 1.982], [9.419, 9.189, 1.582], [8.052, 0.056, 8.509], [4.228, 0.47, 8.889], [1.234, 10.321, 5.814], [7.69, 5.562, 1.701], [10.164, 7.206, 7.782], [4.505, 2.48, 1.966], [6.332, 3.59, 8.088], [3.471, 3.8, 5.539]], "O": [[3.839, 2.664, 7.731], [6.475, 6.883, 9.638], [10.061, 8.37, 5.74], [5.968, 10.152, 4.914], [3.243, 0.418, 1.668], [7.527, 5.703, 7.58], [6.408, 1.828, 9.824], [4.866, 1.942, 4.836], [5.657, 4.563, 5.963], [1.133, 5.853, 5.695], [8.658, 0.864, 0.24], [9.732, 1.857, 3.44], [5.195, 4.863, 1.418], [10.519, 3.613, 6.388], [3.523, 6.329, 6.076], [1.267, 6.486, 9.489], [4.575, 8.019, 0.416], [4.17, 4.798, 8.992], [2.352, 8.236, 4.599], [7.269, 8.096, 1.155], [3.463, 4.269, 3.196], [10.414, 5.162, 0.751], [1.006, 0.665, 0.079], [0.942, 10.165, 2.499], [3.647, 2.439, 10.286], [0.757, 7.687, 1.204], [7.951, 3.216, 6.032], [7.114, 6.962, 4.841], [8.071, 3.464, 0.525], [6.054, 1.032, 7.141], [10.29, 9.318, 9.236], [7.278, 4.382, 3.615], [9.22, 7.136, 2.909], [8.518, 9.532, 3.743], [3.785, 10.437, 6.403], [1.664, 1.882, 4.648], [4.261, 6.85, 3.021], [1.33, 2.299, 2.038], [6.195, 9.588, 9.666], [2.52, 9.283, 9.747], [8.05, 8.253, 7.951], [2.6, 5.9, 1.193], [1.488, 0.419, 8.046], [8.942, 2.619, 8.373], [1.805, 7.965, 7.144], [0.459, 4.12, 3.857], [9.413, 1.048, 6.334], [1.649, 3.679, 9.069], [5.505, 7.637, 7.388], [9.203, 5.659, 5.348], [6.72, 1.643, 1.969]], "Si": [[6.124, 8.235, 0.025], [5.098, 0.649, 5.817], [0.633, 2.501, 3.569], [10.536, 4.797, 5.248], [1.166, 10.094, 9.356], [9.279, 2.604, 6.785], [1.051, 6.232, 0.532], [1.66, 0.734, 1.6], [2.159, 7.141, 5.78], [6.884, 7.12, 8.052], [7.452, 1.941, 0.534], [3.923, 5.495, 2.201], [3.232, 3.46, 9.069]], "Ti": [[8.782, 7.864, 4.473], [7.287, 5.022, 5.257]]}}, "run_times": ["a learned potential's quench at 7 K/ps in LAMMPS, 4 melts to a run, 4 runs (397 to 402 atoms): 2,905 to 3,108 s each on 4 vCPUs (AMD EPYC).", "a learned potential's quench of 6 small cells in LAMMPS (80 atoms): 340 s on 4 vCPUs (AMD EPYC).", "r²SCAN relaxation, 6 runs (77 to 80 atoms): 44 to 117 s each on 16 vCPUs (Intel Xeon).", "r²SCAN single point, 6 runs (77 to 80 atoms): 9 to 20 s each on 16 vCPUs (Intel Xeon).", "HSE06 single point, 6 runs (77 to 80 atoms): 23 to 45 s each on 16 vCPUs (Intel Xeon)."]}